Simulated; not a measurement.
{"material": "Pnna GeAsSe(001) on F-43m CdTe(110)", "family": "junctions of semiconductors and insulators", "design": {"substrate": "CdTe", "film": "GeAsSe", "fit": 1}, "method": "One abrupt interface between two stoichiometric slabs in vacuum, at 0 K, with the film strained to the substrate. Indices are on the axes of each space group's standard setting. Each crystal was relaxed beforehand in r²SCAN+rVV10 in VASP. The learned potential PET-MAD ranked its faces and endings, and with D3 chose the arrangement, and but for magnetic metals and some other magnets set the film's thinning and inner displacements and each slab's far face, which DFT holds as they are. r²SCAN+rVV10 in our DFT code (PAW, 480 eV, dipole correction) relaxed up to 6 Å on each side of the interface, and the same atoms of each slab alone, for up to three pairs of endings. The values are those of the pair with the highest work of separation less the cost of its two cuts, which is the potential's less what the bare slabs gain in DFT. Band edges are those of the unstrained bulk crystals in HSE06, plus any spin–orbit shift from r²SCAN in VASP, lined up by the atoms' potentials in each slab's middle, and followed to the interface along any field there.", "check_against_measurements": {"summary": "The valence offsets were compared with published measurements on 103 pairs, whatever face was measured, and the conduction offsets on 40, many of them derived from measured gaps. They were 0.91 and 0.93 eV off (root mean square). Half of the valence offsets were within 0.38 eV, but 19 missed by over 1 eV, and the worst by 3.9 eV. Sorted afterwards, those with a face that is said to be made neutral by a partly filled plane, or with a warning of a field, did no better than predicting no change, and those with a gap of over 6 eV were about 1.2 eV off. The work and the dipole are unchecked. About a fifth of the library was added after this comparison: most of its magnets, ordered alloys and semimetals, every crystal of over 24 atoms, and those with Pr, Nd or a noble gas.", "properties": {"valence offset": {"bar": "missed, with a mean error in a change of 0.92 eV, against a bar of 0.35 and 1.76 for predicting no change", "least_change_taken_as_resolved": "0.95 eV"}, "conduction offset": {"bar": "missed, with a mean error in a change of 0.70 eV, against a bar of 0.35 and 1.42 for predicting no change", "least_change_taken_as_resolved": "0.95 eV"}}}, "known_limit": "Our DFT code often warns that a k-mesh, which is shifted off Γ, lacks the crystal's symmetry. For 107 bulk crystals with that warning, the HSE06 gaps were within 0.1 eV of VASP's. Its effect on the slabs is untested.", "warnings": ["Nothing tests how far the two crystals would react in time, or whether this interface could be grown. Other faces, endings or oxygen contents can give very different values."], "substrate": {"formula": "CdTe", "space_group": "F-43m", "lattice_lengths_A": [6.527, 6.527, 6.527], "face": "(110)", "cells_in_the_ending": 1, "outer_planes_before_relaxing": "CdTe, CdTe at 2.3 Å", "on_the_relaxed_bare_face": "each element's outermost atom lies at a depth of 0.0 Å for Te and 0.8 Å for Cd", "hse06_gap_eV": 1.29, "r2scan_rvv10_gap_without_spin_orbit_coupling_eV": 1.17, "spin_orbit_coupling_included": true, "bare_ionisation_energy_eV": 5.45, "bare_electron_affinity_eV": 4.16}, "film": {"formula": "GeAsSe", "space_group": "Pnna", "lattice_lengths_A": [5.091, 10.189, 11.843], "face": "(001)", "cells_in_the_ending": 1, "outer_planes_before_relaxing": "As₂Se₂, Ge₃ at 1.6 Å, Ge at 1.8 Å", "on_the_relaxed_bare_face": "each element's outermost atom lies at a depth of 0.0 Å for Se, 0.2 Å for As and 1.5 Å for Ge", "note": "The lattice lengths are the unstrained crystal's, and the bare levels the strained film's.", "hse06_gap_eV": 2.28, "r2scan_rvv10_gap_without_spin_orbit_coupling_eV": 1.83, "spin_orbit_coupling_included": true, "bare_ionisation_energy_eV": 5.97, "bare_electron_affinity_eV": 3.7}, "fit": "3 cells of GeAsSe(001) on 5 of CdTe(110), with [110] along [1-11], in 150.6 Å² and 244 atoms; the film is strained by +1.3% and −4.5% in the plane and +1.7% along its normal", "values": {"valence_offset_eV": -0.5, "conduction_offset_eV": 0.49, "work_of_separation_J_per_m2": 0.17, "shortest_distance_across_A": 3.54, "interface_dipole_eV": 0.03, "alignment": "straddling (type I), with the lower conduction edge in CdTe and the higher valence edge in CdTe"}, "standard_errors": {}, "definitions": {"valence_offset_eV": "The film's valence edge less the substrate's.", "conduction_offset_eV": "The film's conduction edge less the substrate's.", "work_of_separation_J_per_m2": "The energy to part the interface into two relaxed slabs, with the film still strained.", "shortest_distance_across_A": "The shortest distance between an atom of the substrate and one of the film.", "interface_dipole_eV": "How far joining raises the film's levels against the substrate's, from where a common vacuum level puts them."}, "search": ["the learned potential PET-MAD, with D3's dispersion, relaxed 32 placings, and has a work of separation of 0.19 J/m² for this one", "CdTe ends, before relaxing and in one cell of its face, in CdTe, CdTe at 2.3 Å", "GeAsSe ends, before relaxing and in one cell of its face, in As₂Se₂, Ge₃ at 1.6 Å, Ge at 1.8 Å"], "other_endings": [], "bonding": "shortest distance across 3.54 Å (Se–Te, the film's atom first); contacts within 1.17 times their covalent radii and 0.7 Å of both atoms' shortest: none", "structure": {"cell_A": [[-9.23, 6.527, 0.0], [-4.615, -13.054, 0.0], [0.0, 0.0, 60.48]], "symbols": "Cd Te Cd Te Cd Te Cd Te Cd Te Cd Te Cd Te Cd Te Cd Te Cd Te Cd Te Cd Te Cd Te Cd Te Cd Te Cd Te Cd Te Cd Te Cd Te Cd Te Cd Te Cd Te Cd Te Cd Te Cd Te Cd Te Cd Te Cd Te Cd Te Cd Te Cd Te Cd Te Cd Te Cd Te Cd Te Cd Te Cd Te Cd Te Cd Te Cd Te Cd Te Cd Te Cd Te Cd Te Cd Te Cd Te Cd Te Cd Te Cd Te Cd Te Se Se As As Ge Ge Ge Ge As As Se Se Se Se As As Ge Ge Ge Ge As As Se Se Se Se As As Ge Ge Ge Ge As As Se Se Se Se As As Ge Ge Ge Ge As As Se Se Se Se As As Ge Ge Ge Ge As As Se Se Se Se As As Ge Ge Ge Ge As As Se Se Se Se As As Ge Ge Ge Ge As As Se Se Se Se As As Ge Ge Ge Ge As As Se Se Se Se As As Ge Ge Ge Ge As As Se Se Se Se As As Ge Ge Ge Ge As As Se Se Se Se As As Ge Ge Ge Ge As As Se Se Se Se As As Ge Ge Ge Ge As As Se Se", "substrate_atoms": 100, "positions_from_the_learned_potential_A": [[-6.93, -2.79, 8.11], [-9.23, -1.49, 7.31], [-9.23, -6.6, 9.73], [-6.93, -4.95, 9.85], [-6.92, -3.26, 12.12], [-9.23, -1.63, 12.12], [-9.23, -0.0, 14.42], [-6.92, -4.9, 14.42], [-6.92, -3.26, 16.73], [-9.23, -1.63, 16.73], [-9.23, -6.53, 19.04], [-6.92, -4.9, 19.04], [-6.92, -3.26, 21.35], [-9.23, -1.63, 21.35], [-9.23, -6.53, 23.66], [-6.92, -4.9, 23.66], [-6.92, -3.32, 26.03], [-9.24, -1.68, 25.93], [-9.25, -6.05, 27.69], [-6.93, -4.73, 28.44], [-6.93, 3.73, 8.11], [-9.23, 5.04, 7.31], [-9.23, -0.07, 9.73], [-6.93, 1.58, 9.85], [-6.92, 3.26, 12.12], [-9.23, 4.9, 12.12], [-9.23, 6.53, 14.42], [-6.92, 1.63, 14.42], [-6.92, 3.26, 16.73], [-9.23, 4.9, 16.73], [-9.23, -0.0, 19.04], [-6.92, 1.63, 19.04], [-6.92, 3.26, 21.35], [-9.23, 4.9, 21.35], [-9.23, -0.0, 23.66], [-6.92, 1.63, 23.66], [-6.92, 3.18, 26.06], [-9.23, 4.83, 25.91], [-9.2, 0.43, 27.73], [-6.91, 1.78, 28.48], [-2.31, -2.79, 8.11], [-4.62, -1.49, 7.31], [-4.62, -6.6, 9.73], [-2.31, -4.95, 9.85], [-2.31, -3.26, 12.12], [-4.62, -1.63, 12.12], [-4.62, -0.0, 14.42], [-2.31, -4.9, 14.42], [-2.31, -3.26, 16.73], [-4.62, -1.63, 16.73], [-4.62, -6.53, 19.04], [-2.31, -4.9, 19.04], [-2.31, -3.26, 21.35], [-4.62, -1.63, 21.35], [-4.62, -6.53, 23.66], [-2.31, -4.9, 23.66], [-2.31, -3.33, 26.03], [-4.61, -1.68, 25.93], [-4.62, -6.07, 27.7], [-2.3, -4.76, 28.43], [-6.93, -9.32, 8.11], [-9.23, -8.01, 7.31], [-4.62, -0.07, 9.73], [-2.31, 1.58, 9.85], [-6.92, -9.79, 12.12], [-9.23, -8.16, 12.12], [-9.23, -6.53, 14.42], [-2.31, 1.63, 14.42], [-6.92, -9.79, 16.73], [-9.23, -8.16, 16.73], [-4.62, -0.0, 19.04], [-2.31, 1.63, 19.04], [-6.92, -9.79, 21.35], [-9.23, -8.16, 21.35], [-4.62, -0.0, 23.66], [-2.31, 1.63, 23.66], [-6.95, -9.84, 26.03], [-9.25, -8.2, 25.93], [-4.61, 0.45, 27.71], [-6.94, -11.25, 28.45], [-11.54, -2.79, 8.11], [-4.62, -8.01, 7.31], [-9.23, 6.46, 9.73], [-11.54, -4.95, 9.85], [-11.54, -3.26, 12.12], [-4.62, -8.16, 12.12], [-4.62, -6.53, 14.42], [-11.54, -4.9, 14.42], [-11.54, -3.26, 16.73], [-4.62, -8.16, 16.73], [0.0, 0.0, 19.04], [-11.54, -4.9, 19.04], [-11.54, -3.26, 21.35], [-4.62, -8.16, 21.35], [0.0, 0.0, 23.66], [-11.54, -4.9, 23.66], [-11.56, -3.31, 26.03], [-4.64, -8.2, 25.92], [-4.67, -12.6, 27.66], [-11.59, -4.77, 28.41], [-11.31, -1.23, 53.17], [-3.58, -0.94, 53.17], [-9.35, 4.42, 52.92], [-10.16, 2.1, 52.92], [-9.76, -2.18, 51.67], [-1.89, -1.17, 51.51], [-8.4, 1.18, 51.51], [-2.83, -4.35, 51.33], [-1.65, 0.73, 50.05], [-8.63, -0.73, 50.05], [-2.95, -6.12, 49.8], [-2.73, -2.58, 49.81], [-9.66, 5.03, 47.08], [-9.85, 1.49, 47.08], [-10.94, -1.82, 46.86], [-3.96, -0.37, 46.85], [-9.75, 3.26, 45.55], [-10.69, 0.08, 45.38], [-4.2, -2.26, 45.38], [-7.45, -1.09, 45.24], [-3.23, -5.52, 43.96], [-2.42, -3.19, 43.97], [-1.29, 0.11, 43.72], [-8.98, -0.1, 43.73], [-11.28, -1.19, 41.08], [-3.59, -0.98, 41.08], [-9.34, 4.42, 40.84], [-10.15, 2.1, 40.85], [-9.75, -2.18, 39.57], [-1.89, -1.18, 39.42], [-8.38, 1.17, 39.43], [-2.82, -4.35, 39.25], [-1.64, 0.72, 37.95], [-8.62, -0.73, 37.95], [-2.93, -6.12, 37.72], [-2.73, -2.59, 37.72], [-9.62, 5.03, 35.03], [-9.84, 1.47, 34.99], [-10.95, -1.81, 34.75], [-3.95, -0.34, 34.73], [-9.75, 3.27, 33.49], [-10.7, 0.09, 33.28], [-4.19, -2.27, 33.31], [-7.45, -1.11, 33.11], [-3.26, -5.51, 31.91], [-2.42, -3.19, 31.89], [-1.24, 0.09, 31.63], [-9.01, -0.14, 31.61], [-6.7, -9.93, 53.17], [-8.2, -3.12, 53.17], [-4.73, -4.28, 52.92], [-5.55, -6.6, 52.92], [-5.14, -10.88, 51.67], [-6.5, -3.35, 51.51], [-3.78, -7.53, 51.51], [-7.45, -6.53, 51.33], [-6.26, -1.45, 50.05], [-4.01, -9.43, 50.05], [-7.57, -8.3, 49.8], [-7.34, -4.76, 49.81], [-5.04, -3.67, 47.08], [-5.24, -7.21, 47.08], [-6.32, -10.52, 46.86], [-8.57, -2.54, 46.85], [-5.13, -5.44, 45.55], [-6.07, -8.63, 45.38], [-8.82, -4.44, 45.38], [-12.06, -3.27, 45.24], [-7.84, -7.69, 43.96], [-7.04, -5.36, 43.97], [-5.9, -2.06, 43.72], [-4.36, -8.81, 43.73], [-6.66, -9.89, 41.08], [-8.21, -3.16, 41.08], [-4.73, -4.28, 40.84], [-5.53, -6.61, 40.85], [-5.13, -10.88, 39.57], [-6.5, -3.35, 39.42], [-3.76, -7.53, 39.43], [-7.44, -6.53, 39.25], [-6.26, -1.45, 37.95], [-4.01, -9.43, 37.95], [-7.55, -8.3, 37.72], [-7.34, -4.76, 37.72], [-5.02, -3.65, 35.04], [-5.21, -7.27, 35.02], [-6.32, -10.53, 34.72], [-8.57, -2.5, 34.79], [-5.11, -5.45, 33.55], [-6.05, -8.62, 33.27], [-8.78, -4.45, 33.41], [-12.03, -3.27, 33.11], [-7.83, -7.65, 31.89], [-7.01, -5.34, 31.99], [-5.88, -2.07, 31.62], [-4.36, -8.86, 31.6], [-6.7, 0.95, 53.17], [-12.81, -5.3, 53.17], [-9.35, -6.46, 52.92], [-10.16, -8.77, 52.92], [-5.14, -0.0, 51.67], [-11.12, -5.52, 51.51], [-8.4, -9.7, 51.51], [-7.45, 4.35, 51.33], [-10.88, -3.63, 50.05], [-4.01, 1.45, 50.05], [-7.57, 2.58, 49.8], [-11.96, -6.93, 49.81], [-9.66, -5.85, 47.08], [-5.24, 3.67, 47.08], [-6.32, 0.36, 46.86], [-13.19, -4.72, 46.85], [-9.75, -7.62, 45.55], [-6.07, 2.25, 45.38], [-13.43, -6.61, 45.38], [-2.83, 1.08, 45.24], [-7.84, 3.19, 43.96], [-11.65, -7.54, 43.97], [-10.52, -4.24, 43.72], [-4.36, 2.07, 43.73], [-6.66, 0.99, 41.08], [-12.82, -5.33, 41.08], [-9.34, -6.46, 40.84], [-10.15, -8.78, 40.85], [-5.13, -0.0, 39.57], [-11.12, -5.53, 39.42], [-8.38, -9.71, 39.43], [-7.44, 4.35, 39.25], [-10.87, -3.63, 37.95], [-4.01, 1.45, 37.95], [-7.55, 2.58, 37.72], [-11.96, -6.94, 37.72], [-9.65, -5.9, 35.06], [-5.22, 3.63, 34.97], [-6.33, 0.36, 34.71], [-13.18, -4.7, 34.74], [-9.74, -7.63, 33.48], [-6.08, 2.25, 33.25], [-13.41, -6.63, 33.31], [-2.83, 1.08, 33.09], [-7.88, 3.2, 31.87], [-11.64, -7.55, 31.88], [-10.41, -4.23, 31.69], [-4.38, 2.03, 31.58]], "relaxed_positions_A": [[-6.93, -2.79, 8.11], [-9.23, -1.49, 7.31], [-9.23, -6.6, 9.73], [-6.93, -4.95, 9.85], [-6.92, -3.26, 12.12], [-9.23, -1.63, 12.12], [-9.23, 0.0, 14.42], [-6.92, -4.9, 14.42], [-6.92, -3.26, 16.73], [-9.23, -1.63, 16.73], [-9.23, -6.53, 19.04], [-6.92, -4.9, 19.04], [-6.92, -3.26, 21.35], [-9.23, -1.63, 21.35], [-9.23, -6.53, 23.66], [-6.92, -4.9, 23.66], [-6.92, -3.32, 26.02], [-9.24, -1.68, 25.92], [-9.25, -6.06, 27.7], [-6.94, -4.73, 28.43], [-6.93, 3.73, 8.11], [-9.23, 5.04, 7.31], [-9.23, -0.07, 9.73], [-6.93, 1.58, 9.85], [-6.92, 3.26, 12.12], [-9.23, 4.9, 12.12], [-9.23, 6.53, 14.42], [-6.92, 1.63, 14.42], [-6.92, 3.26, 16.73], [-9.23, 4.9, 16.73], [-9.23, 0.0, 19.04], [-6.92, 1.63, 19.04], [-6.92, 3.26, 21.35], [-9.23, 4.9, 21.35], [-9.23, 0.0, 23.66], [-6.92, 1.63, 23.66], [-6.92, 3.17, 26.06], [-9.23, 4.83, 25.91], [-9.2, 0.41, 27.73], [-6.9, 1.76, 28.48], [-2.31, -2.79, 8.11], [-4.62, -1.49, 7.31], [-4.62, -6.6, 9.73], [-2.31, -4.95, 9.85], [-2.31, -3.26, 12.12], [-4.62, -1.63, 12.12], [-4.62, 0.0, 14.42], [-2.31, -4.9, 14.42], [-2.31, -3.26, 16.73], [-4.62, -1.63, 16.73], [-4.62, -6.53, 19.04], [-2.31, -4.9, 19.04], [-2.31, -3.26, 21.35], [-4.62, -1.63, 21.35], [-4.62, -6.53, 23.66], [-2.31, -4.9, 23.66], [-2.3, -3.33, 26.02], [-4.61, -1.68, 25.93], [-4.62, -6.07, 27.71], [-2.29, -4.77, 28.42], [-6.93, -9.32, 8.11], [-9.23, -8.01, 7.31], [-4.62, -0.07, 9.73], [-2.31, 1.58, 9.85], [-6.92, -9.79, 12.12], [-9.23, -8.16, 12.12], [-9.23, -6.53, 14.42], [-2.31, 1.63, 14.42], [-6.92, -9.79, 16.73], [-9.23, -8.16, 16.73], [-4.62, 0.0, 19.04], [-2.31, 1.63, 19.04], [-6.92, -9.79, 21.35], [-9.23, -8.16, 21.35], [-4.62, 0.0, 23.66], [-2.31, 1.63, 23.66], [-6.95, -9.84, 26.02], [-9.25, -8.19, 25.93], [-4.6, 0.44, 27.71], [-6.93, -11.24, 28.45], [-11.54, -2.79, 8.11], [-4.62, -8.01, 7.31], [-9.23, 6.46, 9.73], [-11.54, -4.95, 9.85], [-11.54, -3.26, 12.12], [-4.62, -8.16, 12.12], [-4.62, -6.53, 14.42], [-11.54, -4.9, 14.42], [-11.54, -3.26, 16.73], [-4.62, -8.16, 16.73], [0.0, 0.0, 19.04], [-11.54, -4.9, 19.04], [-11.54, -3.26, 21.35], [-4.62, -8.16, 21.35], [0.0, 0.0, 23.66], [-11.54, -4.9, 23.66], [-11.56, -3.32, 26.02], [-4.63, -8.19, 25.93], [-4.67, -12.61, 27.67], [-11.6, -4.76, 28.42], [-11.31, -1.22, 53.17], [-3.58, -0.94, 53.17], [-9.35, 4.43, 52.92], [-10.16, 2.11, 52.92], [-9.76, -2.17, 51.67], [-1.89, -1.16, 51.51], [-8.4, 1.19, 51.51], [-2.84, -4.34, 51.32], [-1.65, 0.74, 50.04], [-8.63, -0.72, 50.05], [-2.95, -6.11, 49.8], [-2.73, -2.57, 49.8], [-9.66, 5.04, 47.08], [-9.85, 1.5, 47.08], [-10.94, -1.81, 46.86], [-3.96, -0.36, 46.85], [-9.75, 3.27, 45.55], [-10.69, 0.09, 45.38], [-4.2, -2.25, 45.38], [-7.45, -1.08, 45.23], [-3.23, -5.51, 43.96], [-2.42, -3.18, 43.97], [-1.29, 0.12, 43.72], [-8.98, -0.1, 43.72], [-11.28, -1.18, 41.08], [-3.59, -0.97, 41.08], [-9.34, 4.43, 40.84], [-10.15, 2.11, 40.85], [-9.75, -2.17, 39.57], [-1.89, -1.17, 39.42], [-8.38, 1.18, 39.42], [-2.82, -4.35, 39.25], [-1.64, 0.73, 37.95], [-8.62, -0.72, 37.95], [-2.93, -6.11, 37.72], [-2.73, -2.58, 37.72], [-9.61, 5.04, 35.04], [-9.85, 1.46, 35.0], [-10.94, -1.83, 34.76], [-3.97, -0.33, 34.74], [-9.75, 3.27, 33.51], [-10.71, 0.07, 33.29], [-4.18, -2.26, 33.32], [-7.45, -1.11, 33.1], [-3.26, -5.51, 31.93], [-2.42, -3.19, 31.92], [-1.23, 0.08, 31.65], [-9.02, -0.14, 31.61], [-6.7, -9.92, 53.17], [-8.2, -3.11, 53.17], [-4.73, -4.27, 52.92], [-5.55, -6.59, 52.92], [-5.14, -10.87, 51.67], [-6.51, -3.34, 51.51], [-3.78, -7.52, 51.51], [-7.45, -6.52, 51.32], [-6.26, -1.44, 50.04], [-4.02, -9.42, 50.05], [-7.57, -8.29, 49.8], [-7.34, -4.75, 49.8], [-5.04, -3.66, 47.08], [-5.24, -7.2, 47.08], [-6.32, -10.51, 46.86], [-8.57, -2.53, 46.85], [-5.13, -5.43, 45.55], [-6.07, -8.62, 45.38], [-8.82, -4.43, 45.38], [-12.06, -3.26, 45.23], [-7.85, -7.68, 43.96], [-7.04, -5.35, 43.97], [-5.9, -2.05, 43.72], [-4.36, -8.8, 43.72], [-6.67, -9.88, 41.08], [-8.21, -3.15, 41.08], [-4.73, -4.27, 40.84], [-5.54, -6.6, 40.85], [-5.13, -10.87, 39.57], [-6.5, -3.34, 39.42], [-3.76, -7.52, 39.42], [-7.44, -6.52, 39.25], [-6.26, -1.45, 37.95], [-4.01, -9.42, 37.95], [-7.55, -8.29, 37.72], [-7.34, -4.75, 37.72], [-5.01, -3.64, 35.06], [-5.22, -7.28, 35.02], [-6.31, -10.55, 34.72], [-8.57, -2.48, 34.8], [-5.11, -5.45, 33.58], [-6.06, -8.64, 33.27], [-8.77, -4.44, 33.42], [-12.03, -3.28, 33.11], [-7.83, -7.65, 31.9], [-7.0, -5.34, 32.0], [-5.86, -2.08, 31.63], [-4.37, -8.87, 31.6], [-6.7, 0.96, 53.17], [-12.81, -5.29, 53.17], [-9.35, -6.45, 52.92], [-10.16, -8.76, 52.92], [-5.14, 0.01, 51.67], [-11.12, -5.52, 51.51], [-8.4, -9.69, 51.51], [-7.45, 4.36, 51.32], [-10.88, -3.62, 50.04], [-4.02, 1.46, 50.05], [-7.57, 2.59, 49.8], [-11.96, -6.92, 49.8], [-9.66, -5.84, 47.08], [-5.24, 3.68, 47.08], [-6.32, 0.37, 46.86], [-13.19, -4.71, 46.85], [-9.75, -7.61, 45.55], [-6.07, 2.26, 45.38], [-13.43, -6.6, 45.38], [-2.83, 1.09, 45.23], [-7.85, 3.19, 43.96], [-11.66, -7.53, 43.97], [-10.52, -4.23, 43.72], [-4.36, 2.08, 43.72], [-6.67, 0.99, 41.08], [-12.82, -5.32, 41.08], [-9.34, -6.45, 40.84], [-10.15, -8.77, 40.85], [-5.13, 0.0, 39.57], [-11.12, -5.52, 39.42], [-8.38, -9.7, 39.42], [-7.44, 4.36, 39.25], [-10.87, -3.62, 37.95], [-4.01, 1.46, 37.95], [-7.55, 2.59, 37.72], [-11.96, -6.93, 37.72], [-9.64, -5.89, 35.07], [-5.24, 3.63, 34.97], [-6.33, 0.34, 34.72], [-13.18, -4.69, 34.75], [-9.73, -7.62, 33.49], [-6.1, 2.24, 33.26], [-13.39, -6.62, 33.32], [-2.83, 1.08, 33.08], [-7.88, 3.2, 31.88], [-11.63, -7.54, 31.89], [-10.4, -4.24, 31.7], [-4.4, 2.04, 31.59]], "largest_force_eV_per_A": 0.015}, "run_times": ["structure search with the learned potential PET-MAD and D3 (244 atoms): 523 s on 16 vCPUs (AMD EPYC).", "r²SCAN+rVV10 potentials and edges of a bulk crystal in our DFT code, 2 runs (2 to 24 atoms): 4 to 32 s each on 16 vCPUs (AMD EPYC, Intel Xeon).", "HSE06 band edges of a bulk crystal in our DFT code (2 atoms): 9 s on 16 vCPUs (AMD EPYC).", "HSE06 band edges of a bulk crystal in our DFT code (24 atoms): 33 s on 60 vCPUs (Intel Xeon).", "r²SCAN+rVV10 relaxation of a slab in our DFT code (244 atoms): 535 s on 60 vCPUs (AMD EPYC).", "r²SCAN+rVV10 single point of a slab in our DFT code (244 atoms): 283 s on 60 vCPUs (AMD EPYC).", "r²SCAN+rVV10 relaxation of a slab in our DFT code, 2 runs (100 to 144 atoms): 166 to 310 s each on 16 vCPUs (Intel Xeon).", "r²SCAN+rVV10 single point of a slab in our DFT code, 2 runs (100 to 144 atoms): 115 to 254 s each on 16 vCPUs (AMD EPYC, Intel Xeon).", "r²SCAN+rVV10 relaxation of a slab in our DFT code, with no result as it stopped with an error, 2 runs: 272 to 349 s each on 16 vCPUs (AMD EPYC).", "r²SCAN+rVV10 single point of a slab in our DFT code, with no result as it stopped with an error, 2 runs: 348 to 361 s each on 16 vCPUs (AMD EPYC)."]}